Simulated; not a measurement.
{"formula": "Sc2TiPd5", "space_group": "Pbam", "property": "plasma frequency and Fermi velocity", "method": {"name": "r²SCAN", "program": "The DFT code and BoltzTraP2 26.3.1", "known_error": "In our tests on 28 metals, its plasma frequencies missed the measured ones by 13% in the median and were mostly too high, most of all in the magnets Fe and FeSn, at 1.7 and 2.6 times the measured."}, "notes": ["BoltzTraP2 interpolated the bands from 936 irreducible k-points. The sums over the Fermi surface are at 300 K, without spin–orbit coupling. The plasma frequency is Drude's, unscreened. All electrons are taken to have one mean free path λ, which isn't calculated. Correlations that make electrons heavier are left out."], "structure": {"cell": {"a": 5.558, "b": 10.914, "c": 4.281}, "sites": [["Sc", "4g", 0.1641, 0.3558, 0], ["Ti", "2b", 0, 0, 0.5], ["Pd", "2d", 0, 0.5, 0.5], ["Pd", "4g", 0.1733, 0.1031, 0], ["Pd", "4h", 0.094, 0.7557, 0.5]], "relaxed_in": "r²SCAN", "starting_structure": "a guess, made by putting other elements into another crystal's structure, and relaxing or resizing it with learned potentials"}, "values": {"plasma_frequency_eV": 3.06, "rms_fermi_velocity_1e5_m_per_s": 3.0, "resistivity_times_mean_free_path_1e-16_ohm_m2": 17.2, "lowest_plasma_frequency_eV": 2.72, "highest_plasma_frequency_eV": 3.34, "resistivity_times_mean_free_path_along_best_axis_1e-16_ohm_m2": 14.9, "resistivity_times_mean_free_path_along_worst_axis_1e-16_ohm_m2": 21.2}, "ground_state": {"method": "r²SCAN", "program": "dft", "energy_above_hull_meV_per_atom": 7, "magnetic_order": "none"}, "notes_on_the_results": {"notes": ["The plasma frequency is 3.34 eV along b, 3.08 along a and 2.72 along c, with a root mean square of 3.06. On their own k-mesh, these sums have 0.65 states per eV and atom at the Fermi level.", "The resistivity times λ is 14.9 × 10⁻¹⁶ Ω m² along b, 16.8 along a and 21.2 along c, with a harmonic mean of 17.2."]}, "run_times": {"this_property": ["r²SCAN single point with band energies, 8 runs (16 atoms, 180 k-points): from 13 s (bands at 64 k-points) to 38 s (bands at 320 k-points) on 16 vCPUs (AMD EPYC), summing to 4.1 min.", "BoltzTraP2, band interpolation and Boltzmann transport, 4 runs (16 atoms, 8 bands): from 4 s (64 irreducible k-points) to 8 s (936 irreducible k-points) on 4 vCPUs (Intel Xeon), summing to 22 s.", "Together these used 67 vCPU-minutes."]}}